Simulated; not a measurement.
{"formula": "La5Pd2O12", "space_group": "C2/m", "property": "band gap", "method": {"name": "HSE06, without phonons or spin–orbit coupling", "program": "dft", "known_error": "We have no test on such magnets, and in our tests on 44 magnetic insulators of 3d metals HSE06 missed the measured gap by 0.7 eV on average."}, "notes": ["The least direct gap is taken within one spin.", "HSE06's band edges were sought on its k-mesh, at points where the ground state's bands lie at or near their edges, and where its own levels pointed to a narrower gap. So a place that symmetry doesn't fix is usually taken from those bands, and is only rough.", "Coordinates of k are in the reciprocal axes of the conventional cell.", "The remaining notes are on the crystal's structure and ground state.", "Without a U, r²SCAN can turn an insulating oxide or halide with moments into a metal.", "r²SCAN can give a metal moments that are too large, or that the real one lacks, and can choose the wrong order."], "caution": "Some of these results are doubtful; see the notes after them.", "structure": {"cell": {"a": 12.972, "b": 6.096, "c": 7.704, "beta": 107.12}, "sites": [["La", "2a", 0, 0, 0], ["La", "4i", 0.305, 0, 0.6628], ["La", "4i", 0.3068, 0, 0.1433], ["Pd", "4h", 0, 0.2457, 0.5], ["O", "4i", 0.0001, 0, 0.669], ["O", "4i", 0.499, 0, 0.6701], ["O", "8j", 0.1536, 0.2477, 0.0773], ["O", "8j", 0.1599, 0.261, 0.5794]], "relaxed_in": "r²SCAN", "starting_structure": "a guess, made by putting other elements into another crystal's structure, and relaxing or resizing it with learned potentials"}, "values": {"band_gap_eV": 0.22, "gap_type": "indirect", "valence_top_at": "zone-boundary point k = (1, 0, −0.5)", "conduction_bottom_at": "zone-boundary point k = (0, 0, 0.5)", "least_direct_gap_eV": 0.37, "least_direct_gap_at": "near k = (0.67, 0, −0.11)", "sizes_of_the_largest_moments_within_atomic_spheres_μB": {"O": 0.17, "Pd": 0.13}}, "ground_state": {"method": "r²SCAN", "program": "dft", "energy_above_hull_meV_per_atom": 0, "band_gap_eV": 0.0, "magnetic_order": "ferromagnetic"}, "notes_on_the_results": {"notes": ["Both edges belong to the minority spin.", "HSE06 can hold up moments and open a false gap in a compound of a 4d or 5d metal that is really a metal, as many ruthenates and molybdates are."]}, "run_times": {"this_property": ["HSE06 single point with band energies, 2 runs (19 atoms, 75 k-points, spin-polarised): 2.6 min (bands at 14 k-points) and 5.2 min (bands at 10 k-points) on 16 vCPUs (AMD EPYC).", "PBEsol+U single point (19 atoms, 15 k-points, spin-polarised): 12 s on 4 vCPUs (AMD EPYC).", "HSE06 single point (19 atoms, 75 k-points, spin-polarised): 10 min on 16 vCPUs (AMD EPYC).", "Together these used 4.9 vCPU-hours."]}}